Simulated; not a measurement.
{"material": "F-43m GaSb(110) on F-43m InP(110)", "family": "junctions of semiconductors and insulators", "design": {"substrate": "InP", "film": "GaSb", "fit": 1}, "method": "One abrupt interface between two stoichiometric slabs in vacuum, at 0 K, with the film strained to the substrate. Indices are on the axes of each space group's standard setting. Each crystal was relaxed beforehand in r²SCAN+rVV10 in VASP. The learned potential PET-MAD ranked its faces and endings, and with D3 chose the arrangement, and but for magnetic metals and some other magnets set the film's thinning and inner displacements and each slab's far face, which DFT holds as they are. r²SCAN+rVV10 in our DFT code (PAW, 480 eV, dipole correction) relaxed up to 6 Å on each side of the interface, and the same atoms of each slab alone, for up to three pairs of endings. The values are those of the pair with the highest work of separation less the cost of its two cuts, which is the potential's less what the bare slabs gain in DFT. Band edges are those of the unstrained bulk crystals in HSE06, plus any spin–orbit shift from r²SCAN in VASP, lined up by the atoms' potentials in each slab's middle, and followed to the interface along any field there.", "check_against_measurements": {"summary": "The valence offsets were compared with published measurements on 103 pairs, whatever face was measured, and the conduction offsets on 40, many of them derived from measured gaps. They were 0.91 and 0.93 eV off (root mean square). Half of the valence offsets were within 0.38 eV, but 19 missed by over 1 eV, and the worst by 3.9 eV. Sorted afterwards, those with a face that is said to be made neutral by a partly filled plane, or with a warning of a field, did no better than predicting no change, and those with a gap of over 6 eV were about 1.2 eV off. The work and the dipole are unchecked. About a fifth of the library was added after this comparison: most of its magnets, ordered alloys and semimetals, every crystal of over 24 atoms, and those with Pr, Nd or a noble gas.", "properties": {"valence offset": {"bar": "missed, with a mean error in a change of 0.92 eV, against a bar of 0.35 and 1.76 for predicting no change", "least_change_taken_as_resolved": "0.95 eV"}, "conduction offset": {"bar": "missed, with a mean error in a change of 0.70 eV, against a bar of 0.35 and 1.42 for predicting no change", "least_change_taken_as_resolved": "0.95 eV"}}}, "known_limit": "Our DFT code often warns that a k-mesh, which is shifted off Γ, lacks the crystal's symmetry. For 107 bulk crystals with that warning, the HSE06 gaps were within 0.1 eV of VASP's. Its effect on the slabs is untested.", "warnings": ["Nothing tests how far the two crystals would react in time, or whether this interface could be grown. Other faces, endings or oxygen contents can give very different values."], "substrate": {"formula": "InP", "space_group": "F-43m", "lattice_lengths_A": [5.886, 5.886, 5.886], "face": "(110)", "cells_in_the_ending": 1, "outer_planes_before_relaxing": "InP, InP at 2.1 Å", "on_the_relaxed_bare_face": "each element's outermost atom lies at a depth of 0.0 Å for P and 0.7 Å for In", "hse06_gap_eV": 1.38, "r2scan_rvv10_gap_without_spin_orbit_coupling_eV": 1.06, "spin_orbit_coupling_included": true, "bare_ionisation_energy_eV": 5.62, "bare_electron_affinity_eV": 4.24}, "film": {"formula": "GaSb", "space_group": "F-43m", "lattice_lengths_A": [6.11, 6.11, 6.11], "face": "(110)", "cells_in_the_ending": 1, "outer_planes_before_relaxing": "GaSb, GaSb at 2.2 Å", "on_the_relaxed_bare_face": "each element's outermost atom lies at a depth of 0.0 Å for Sb and 0.8 Å for Ga", "note": "The lattice lengths are the unstrained crystal's, and the bare levels the strained film's.", "hse06_gap_eV": 0.61, "r2scan_rvv10_gap_without_spin_orbit_coupling_eV": 0.49, "spin_orbit_coupling_included": true, "bare_ionisation_energy_eV": 4.47, "bare_electron_affinity_eV": 3.85}, "fit": "1 cell of GaSb(110) on 1 of InP(110), with [1-10] along [1-10], in 24.5 Å² and 44 atoms; the film is strained by −3.7% and −3.7% in the plane and +2.5% along its normal", "values": {"valence_offset_eV": 1.08, "conduction_offset_eV": 0.31, "work_of_separation_J_per_m2": 1.55, "shortest_distance_across_A": 2.35, "interface_dipole_eV": -0.07, "alignment": "staggered (type II), with the lower conduction edge in InP and the higher valence edge in GaSb"}, "standard_errors": {}, "definitions": {"valence_offset_eV": "The film's valence edge less the substrate's.", "conduction_offset_eV": "The film's conduction edge less the substrate's.", "work_of_separation_J_per_m2": "The energy to part the interface into two relaxed slabs, with the film still strained.", "shortest_distance_across_A": "The shortest distance between an atom of the substrate and one of the film.", "interface_dipole_eV": "How far joining raises the film's levels against the substrate's, from where a common vacuum level puts them."}, "search": ["the learned potential PET-MAD, with D3's dispersion, relaxed 32 placings, and has a work of separation of 1.55 J/m² for this one", "InP ends, before relaxing and in one cell of its face, in InP, InP at 2.1 Å", "GaSb ends, before relaxing and in one cell of its face, in GaSb, GaSb at 2.2 Å"], "other_endings": [], "bonding": "shortest distance across 2.35 Å (Ga–P, the film's atom first); contacts within 1.17 times their covalent radii and 0.7 Å of both atoms' shortest: Ga–P 4.1 per nm² at 2.35 Å, Sb–In 4.1 per nm² at 2.79 Å", "structure": {"cell_A": [[4.162, 0.0, 0.0], [0.0, 5.886, 0.0], [0.0, 0.0, 60.48]], "symbols": "In P In P In P In P In P In P In P In P In P In P In P Ga Sb Ga Sb Ga Sb Ga Sb Ga Sb Ga Sb Ga Sb Ga Sb Ga Sb Ga Sb Ga Sb", "substrate_atoms": 22, "positions_from_the_learned_potential_A": [[4.16, 5.47, 8.12], [2.08, 4.23, 7.46], [2.08, 2.93, 9.68], [0.0, 1.47, 9.78], [0.0, 5.87, 11.87], [2.08, 4.38, 11.81], [2.08, 2.94, 13.92], [0.0, 1.47, 13.92], [0.0, 0.0, 16.0], [2.08, 4.41, 16.0], [2.08, 2.94, 18.08], [0.0, 1.47, 18.08], [0.0, 0.0, 20.16], [2.08, 4.41, 20.16], [2.08, 2.94, 22.25], [0.0, 1.47, 22.25], [4.16, 5.87, 24.3], [2.08, 4.41, 24.34], [2.08, 2.92, 26.42], [4.16, 1.46, 26.37], [4.16, 5.88, 28.44], [2.07, 4.42, 28.5], [2.07, 2.75, 52.2], [4.15, 1.45, 53.02], [4.16, 0.32, 50.61], [2.07, 4.64, 50.43], [2.08, 3.21, 48.25], [4.16, 1.67, 48.3], [4.16, 0.28, 46.06], [2.08, 4.64, 46.06], [2.08, 3.23, 43.85], [4.16, 1.69, 43.85], [4.16, 0.28, 41.64], [2.08, 4.64, 41.63], [2.08, 3.23, 39.42], [4.16, 1.69, 39.42], [4.16, 0.28, 37.21], [2.08, 4.64, 37.21], [2.07, 3.24, 34.98], [4.15, 1.71, 35.02], [4.16, 0.29, 32.83], [2.07, 4.64, 32.76], [2.07, 3.24, 30.52], [4.15, 1.7, 30.65]], "relaxed_positions_A": [[4.16, 5.47, 8.12], [2.08, 4.23, 7.46], [2.08, 2.93, 9.68], [0.0, 1.47, 9.78], [0.0, 5.87, 11.87], [2.08, 4.38, 11.81], [2.08, 2.94, 13.92], [0.0, 1.47, 13.92], [0.0, 0.0, 16.0], [2.08, 4.41, 16.0], [2.08, 2.94, 18.08], [0.0, 1.47, 18.08], [0.0, 0.0, 20.16], [2.08, 4.41, 20.16], [2.08, 2.94, 22.25], [0.0, 1.47, 22.25], [4.16, 5.87, 24.31], [2.08, 4.4, 24.34], [2.07, 2.93, 26.42], [4.16, 1.47, 26.37], [4.15, 5.88, 28.44], [2.07, 4.42, 28.5], [2.07, 2.75, 52.22], [4.15, 1.46, 53.04], [4.15, 0.32, 50.63], [2.07, 4.65, 50.45], [2.08, 3.21, 48.27], [4.16, 1.67, 48.32], [4.16, 0.29, 46.08], [2.07, 4.64, 46.08], [2.07, 3.23, 43.87], [4.16, 1.7, 43.87], [4.16, 0.29, 41.66], [2.07, 4.64, 41.66], [2.07, 3.23, 39.44], [4.16, 1.7, 39.44], [4.16, 0.29, 37.23], [2.07, 4.64, 37.23], [2.07, 3.24, 35.0], [4.15, 1.71, 35.04], [4.15, 0.29, 32.85], [2.07, 4.64, 32.77], [2.07, 3.23, 30.53], [4.15, 1.7, 30.65]], "largest_force_eV_per_A": 0.015}, "run_times": ["structure search with the learned potential PET-MAD and D3 (44 atoms): 141 s on 16 vCPUs (Intel Xeon).", "r²SCAN+rVV10 potentials and edges of a bulk crystal in our DFT code, 2 runs (2 atoms): 4 to 13 s each on 16 vCPUs (AMD EPYC, Intel Xeon).", "HSE06 band edges of a bulk crystal in our DFT code, 2 runs (2 atoms): 8 to 19 s each on 16 vCPUs (AMD EPYC, Intel Xeon).", "r²SCAN+rVV10 relaxation of a slab in our DFT code, 3 runs (22 to 44 atoms): 29 to 56 s each on 16 vCPUs (AMD EPYC).", "r²SCAN+rVV10 single point of a slab in our DFT code, 3 runs (22 to 44 atoms): 10 to 34 s each on 16 vCPUs (AMD EPYC)."]}